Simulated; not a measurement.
{"material": "amorphous Si₈₃Y₁₁Al₆ oxide", "family": "silicate, aluminate and oxynitride glasses", "design": {"Al": 6, "Mg": 0, "Sr": 0, "La": 0, "Y": 11, "Sc": 0, "Ta": 0, "Ti": 0, "nitrogen": 0}, "nominal_atomic_percent": {"Si": 28.47, "Y": 3.77, "Al": 2.06, "O": 65.69}, "method": "One small cell of this glass, which a learned potential quenched from the melt. r²SCAN in the DFT code relaxed the atoms without spin, in a cell whose volume the potential had set, and HSE06 was run on the result. A gap lies between a cell's highest filled and lowest empty levels at Γ, so tail and defect states count. The formation energy is from the elements' crystals and O₂ and N₂ molecules, with no correction. The quench is many orders of magnitude faster than any real melt's, and the glass has no hydrogen or pores, so a deposited film may be denser or lighter. This composition may crystallise or unmix when it is really melted.", "check_against_measurements": "None of these values has been checked against measurements.", "atoms_in_the_cell": {"Al": 1, "O": 52, "Si": 23, "Y": 3}, "shows_crystalline_order": false, "formation_energy_ev_per_atom": -3.011, "r2scan_gap_ev": 5.097, "hse06_gap_ev": 6.186, "relaxation": {"converged": true, "steps": 6, "energy_change_ev": -0.121, "largest_force_left_ev_per_angstrom": 0.053}, "structure_from_the_learned_potential": {"cubic_cell_side_angstrom": 10.572, "positions_angstrom": {"Al": [[8.886, 4.865, 6.72]], "O": [[8.764, 3.123, 6.169], [1.701, 1.756, 6.439], [9.57, 8.812, 4.735], [4.593, 6.126, 10.372], [9.254, 0.317, 1.1], [4.207, 2.737, 6.449], [0.798, 4.978, 8.952], [6.547, 2.107, 5.437], [7.762, 2.01, 2.531], [5.822, 7.808, 1.52], [7.891, 5.577, 5.46], [4.783, 3.109, 3.906], [2.485, 10.036, 7.735], [7.275, 1.613, 10.553], [9.414, 5.718, 0.006], [1.247, 1.985, 1.75], [10.252, 3.613, 3.132], [8.481, 0.459, 5.836], [9.537, 2.832, 0.718], [7.44, 1.641, 7.967], [5.163, 1.0, 9.116], [7.666, 9.215, 2.853], [2.726, 10.558, 2.657], [1.825, 7.011, 7.423], [1.602, 6.608, 3.893], [3.905, 8.629, 10.288], [2.849, 2.37, 8.666], [8.634, 6.828, 3.287], [4.911, 4.334, 1.646], [6.638, 4.983, 3.42], [9.751, 9.108, 9.829], [0.224, 10.025, 6.602], [3.366, 1.319, 0.418], [3.414, 8.274, 4.257], [7.256, 9.911, 9.215], [10.126, 8.688, 2.036], [1.218, 10.194, 0.508], [2.151, 10.046, 5.064], [0.974, 4.523, 0.941], [3.315, 7.182, 1.845], [7.776, 7.35, 9.396], [10.467, 5.583, 6.506], [1.127, 7.071, 10.466], [6.276, 7.506, 4.162], [2.228, 4.347, 6.922], [4.81, 3.455, 9.881], [4.279, 0.663, 4.871], [6.904, 5.03, 10.53], [8.695, 8.786, 7.344], [8.225, 5.019, 8.27], [5.066, 9.715, 3.199], [4.103, 5.66, 3.829]], "Si": [[9.291, 9.688, 6.137], [0.239, 3.271, 1.674], [8.364, 8.773, 8.969], [7.807, 1.82, 6.435], [3.094, 6.885, 3.398], [7.345, 6.305, 4.152], [5.041, 4.522, 3.214], [2.735, 2.829, 7.126], [6.759, 0.881, 9.234], [4.919, 2.09, 5.157], [4.044, 2.031, 9.698], [1.202, 5.483, 7.478], [10.221, 9.685, 0.738], [3.585, 9.998, 3.961], [8.087, 5.754, 9.674], [4.424, 7.493, 0.693], [1.745, 0.139, 6.502], [8.421, 1.703, 1.114], [6.15, 8.605, 2.908], [9.024, 8.413, 3.19], [2.18, 0.745, 1.363], [5.33, 4.728, 0.137], [0.464, 5.628, 10.423]], "Y": [[8.342, 3.428, 3.903], [1.293, 7.918, 5.451], [2.084, 8.56, 9.284]]}}, "structure_relaxed_by_dft": {"cubic_cell_side_angstrom": 10.572, "positions_angstrom": {"Al": [[8.884, 4.844, 6.742]], "O": [[8.74, 3.101, 6.166], [1.718, 1.764, 6.426], [9.559, 8.824, 4.743], [4.592, 6.124, 10.369], [9.247, 0.325, 1.087], [4.208, 2.738, 6.438], [0.768, 4.972, 8.956], [6.524, 2.07, 5.446], [7.794, 2.022, 2.522], [5.814, 7.754, 1.571], [7.912, 5.581, 5.48], [4.807, 3.128, 3.906], [2.509, 9.992, 7.65], [7.275, 1.642, 10.551], [9.422, 5.756, 0.018], [1.238, 1.994, 1.747], [10.254, 3.647, 3.1], [8.467, 0.463, 5.838], [9.553, 2.847, 0.688], [7.418, 1.624, 7.969], [5.156, 0.992, 9.132], [7.645, 9.232, 2.855], [2.725, 10.539, 2.618], [1.819, 6.988, 7.429], [1.605, 6.544, 3.927], [3.95, 8.636, 10.322], [2.865, 2.364, 8.651], [8.626, 6.842, 3.309], [4.929, 4.35, 1.657], [6.66, 5.003, 3.43], [9.725, 9.075, 9.853], [0.229, 10.054, 6.595], [3.346, 1.309, 0.394], [3.362, 8.272, 4.263], [7.25, 9.908, 9.237], [10.112, 8.702, 2.053], [1.2, 10.185, 0.496], [2.117, 10.072, 5.014], [0.99, 4.552, 0.943], [3.291, 7.167, 1.845], [7.75, 7.335, 9.372], [10.465, 5.539, 6.518], [1.165, 7.075, 10.438], [6.289, 7.529, 4.212], [2.227, 4.344, 6.927], [4.814, 3.452, 9.894], [4.244, 0.677, 4.843], [6.914, 5.021, 10.546], [8.712, 8.803, 7.356], [8.231, 4.986, 8.297], [5.043, 9.697, 3.189], [4.123, 5.686, 3.837]], "Si": [[9.302, 9.706, 6.142], [0.247, 3.293, 1.644], [8.353, 8.763, 8.974], [7.779, 1.813, 6.444], [3.076, 6.867, 3.396], [7.346, 6.315, 4.189], [5.066, 4.549, 3.218], [2.741, 2.837, 7.116], [6.755, 0.876, 9.249], [4.91, 2.091, 5.139], [4.044, 2.035, 9.699], [1.191, 5.467, 7.488], [10.205, 9.685, 0.735], [3.555, 10.001, 3.939], [8.088, 5.748, 9.687], [4.425, 7.474, 0.714], [1.753, 0.151, 6.469], [8.44, 1.731, 1.095], [6.137, 8.594, 2.933], [9.001, 8.425, 3.195], [2.16, 0.744, 1.34], [5.335, 4.733, 0.146], [0.473, 5.647, 10.419]], "Y": [[8.38, 3.439, 3.89], [1.357, 7.92, 5.462], [2.16, 8.545, 9.257]]}}, "run_times": ["a learned potential's quench at 7 K/ps in LAMMPS, 4 melts to a run, 4 runs (400 to 402 atoms): 3,350 to 5,292 s each on 4 vCPUs (AMD EPYC, Intel Xeon).", "a learned potential's quench of 6 small cells in LAMMPS (79 atoms): 256 s on 4 vCPUs (AMD EPYC).", "r²SCAN relaxation, 6 runs (79 to 81 atoms): 33 to 107 s each on 16 vCPUs (AMD EPYC).", "r²SCAN single point, 6 runs (79 to 81 atoms): 7 to 21 s each on 16 vCPUs (AMD EPYC, Intel Xeon).", "HSE06 single point, 6 runs (79 to 81 atoms): 12 to 33 s each on 16 vCPUs (AMD EPYC, Intel Xeon)."]}